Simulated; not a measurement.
{"series": "Paramagnetic pairs with B on a site of C in 3C-SiC, at the charge -1", "what_changes": "its partner (a small v is a vacancy)", "about": "These values are gathered from the members' own records, and the series may have further members that aren't given here. A pair of members is compared in the methods that have both. The methods disagree on it if two put it in opposite orders, each by more than any stated margin, and it's otherwise too close to tell if one is within that margin. Signs are counted likewise. A percentage is null where the mean size is within the margin. Agreement between methods doesn't show that they're right.", "quantities": [{"quantity": "the principal hyperfine coupling of ¹³C, for the shell and along the axis where it's largest in HSE06, in MHz", "methods_and_checks": ["These are calculated by DFT in VASP, in HSE06, a dielectric-dependent PBE0, r²SCAN and PBEsol, all at HSE06's static structure, with no spin–orbit coupling. Even in the hybrids, a small isotropic part can be off by tens of per cent or more for that reason, as each record's tests on radicals show. Each cell has one k-point. For the same spin density a coupling goes as 1/S. Against measured couplings, HSE06's median error in size was 7% for nuclei other than transition-metal guests' own, which passed our check, and 39% for those, which missed it: d³ and d⁵ ions were too small, and the d⁷ and d⁸ ions of Co, Ni and Cu too large."], "members": [{"member": "Al_Si, S = 1/2", "note": "its own record has a further note", "HSE06": 27.7, "DD-PBE0": 26.7, "r²SCAN": 31.3}, {"member": "B_C, S = 1/2", "note": "its own record has a further note", "HSE06": 29.3, "DD-PBE0": 28.0, "r²SCAN": 33.2}, {"member": "B_Si, S = 1/2", "note": "its own record has a further note", "HSE06": 22.9, "DD-PBE0": 22.0, "r²SCAN": 28.7}]}, {"quantity": "the principal hyperfine coupling of ²⁹Si, for the shell and along the axis where it's largest in HSE06, in MHz", "methods_and_checks": ["These are calculated by DFT in VASP, in HSE06, a dielectric-dependent PBE0, r²SCAN and PBEsol, all at HSE06's static structure, with no spin–orbit coupling. Even in the hybrids, a small isotropic part can be off by tens of per cent or more for that reason, as each record's tests on radicals show. Each cell has one k-point. For the same spin density a coupling goes as 1/S. Against measured couplings, HSE06's median error in size was 7% for nuclei other than transition-metal guests' own, which passed our check, and 39% for those, which missed it: d³ and d⁵ ions were too small, and the d⁷ and d⁸ ions of Co, Ni and Cu too large."], "members": [{"member": "Al_Si, S = 1/2", "note": "its own record has a further note", "HSE06": 22.8, "DD-PBE0": 20.7, "r²SCAN": 21.7}, {"member": "B_C, S = 1/2", "note": "its own record has a further note", "HSE06": -83.0, "DD-PBE0": -79.5, "r²SCAN": -78.6}, {"member": "B_Si, S = 1/2", "note": "its own record has a further note", "HSE06": -33.9, "DD-PBE0": -33.6, "r²SCAN": -35.7}]}]}